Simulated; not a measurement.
{"formula": "TlLaSiS4", "space_group": "P2_1", "property": "Bader charges", "method": {"name": "r²SCAN+rVV10, with Bader's analysis of the density", "program": "our DFT code", "known_error": "In our tests on over 100 crystals, our DFT code's and VASP's mean charges of an element differed by 0.01 e in the median, and by about 0.3 e at most, in perchlorates, where our DFT code's match a calculation with all the electrons."}, "notes": ["A Bader charge is not an oxidation state: in a salt it's usually smaller, and in an alloy it also counts how the atoms share the space.", "Our own script averages the atoms' charges, and gives any maximum of the density on a bond between two like atoms of a non-metal or metalloid to those atoms.", "The values leave out spin–orbit coupling.", "The remaining notes are on the crystal's structure and ground state.", "The gap in r²SCAN+rVV10 is typically 20 to 30% too narrow, by our tests."], "structure": {"cell": {"a": 6.57, "b": 6.576, "c": 8.631, "beta": 107.85}, "sites": [["Tl", "2a", 0.2287, 0, 0.4313], ["La", "2a", 0.264, 0.0128, 0.9463], ["Si", "2a", 0.2923, 0.4957, 0.191], ["S", "2a", 0.0992, 0.4958, 0.3446], ["S", "2a", 0.11, 0.4758, 0.9391], ["S", "2a", 0.4916, 0.7565, 0.2264], ["S", "2a", 0.4872, 0.7505, 0.7655]], "relaxed_in": "r²SCAN+rVV10", "starting_structure": "a guess, made by putting other elements into another crystal's structure, and relaxing or resizing it with learned potentials"}, "values": {"mean_charges_e": {"Tl": 0.7, "La": 1.95, "Si": 2.7, "S": -1.34}, "mean_basin_volumes_Å3": {"Tl": 30.5, "La": 20.9, "Si": 5.4, "S": 30.2}}, "ground_state": {"method": "r²SCAN+rVV10", "program": "our DFT code", "energy_above_hull_meV_per_atom": 0, "magnetic_order": "none"}, "run_times": {"this_property": ["Our DFT code, r²SCAN+rVV10 single point with Bader charges (14 atoms, 120 k-points): 29 s on 16 vCPUs (Intel Xeon)."]}}